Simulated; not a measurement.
{"formula": "MgAl4O7", "space_group": "C2/c", "property": "phonon spectrum", "method": {"name": "harmonic phonons by finite displacements in r²SCAN", "program": "Our DFT code for the forces and phonopy 4.13 for the interpolation, with our own scripts for the force constants and sums", "known_error": "In our tests of r²SCAN, 11 of 136 crystals with a measured structure had an imaginary mode, and in 7 crystals whose lowest mode was at 20i to 73i cm⁻¹, VASP's lay within 9 cm⁻¹ of it."}, "notes": ["The LO–TO splitting is from Born charges and ε∞ found by perturbation theory in our DFT code with r²SCAN.", "The optical frequencies at Γ are without the shift of the longitudinal modes.", "The zone's boundary is listed only where a wave doubles the cell.", "A negative frequency is an imaginary one.", "Wavevectors q are in the reciprocal axes of the conventional cell.", "The remaining notes are on the crystal's structure and ground state.", "The gap in r²SCAN is typically 20 to 30% too narrow, by our tests."], "caution": "Some of these results are doubtful; see the notes after them.", "values": {"has_imaginary_modes": true, "most_imaginary_frequency_cm-1": -29, "most_imaginary_at": "q = (2/5, 0, −1/5)", "highest_frequency_cm-1": 995, "optical_frequencies_at_gamma_cm-1": [38, 138, 143, 155, 169, 172, 187, 196, 202, 217, 240, 247, 252, 275, 275, 279, 282, 287, 290, 309, 314, 319, 325, 343, 345, 361, 364, 366, 376, 401, 411, 441, 455, 457, 458, 466, 471, 482, 485, 552, 571, 578, 586, 602, 649, 661, 664, 677, 682, 688, 705, 708, 723, 731, 741, 744, 746, 764, 767, 775, 775, 810, 812, 816, 825, 874, 876, 917, 924], "highest_longitudinal_frequency_at_gamma_cm-1": 995, "frequencies_at_zone_boundary_cm-1": {"q = (1, 0, 0)": [27, 83, 98, 101, 135, 140, 152, 175, 185, 202, 211, 213, 223, 232, 233, 248, 253, 264, 268, 271, 290, 294, 300, 313, 324, 345, 352, 363, 364, 371, 390, 393, 408, 409, 411, 423, 435, 445, 455, 467, 499, 512, 561, 583, 595, 596, 632, 644, 647, 669, 670, 694, 695, 695, 698, 722, 735, 745, 751, 752, 759, 772, 777, 790, 792, 835, 844, 872, 883, 885, 900, 956], "q = (1/2, 1/2, 0)": [63, 100, 104, 110, 113, 145, 168, 170, 176, 176, 186, 190, 202, 228, 234, 242, 269, 278, 280, 291, 295, 302, 309, 310, 325, 332, 341, 343, 351, 362, 389, 395, 396, 405, 432, 437, 450, 451, 474, 480, 496, 496, 558, 576, 587, 592, 634, 641, 657, 661, 662, 688, 697, 704, 724, 724, 731, 741, 752, 754, 765, 767, 774, 777, 807, 808, 828, 842, 883, 893, 955, 957], "q = (1/2, 1/2, 1/2)": [96, 103, 137, 148, 161, 169, 178, 196, 199, 203, 210, 221, 244, 249, 254, 256, 263, 267, 270, 275, 282, 288, 294, 310, 317, 318, 341, 348, 351, 359, 378, 392, 402, 415, 416, 421, 438, 448, 483, 489, 500, 512, 513, 531, 551, 589, 598, 642, 652, 661, 689, 696, 703, 704, 717, 718, 741, 745, 756, 759, 776, 784, 797, 803, 820, 830, 840, 843, 892, 895, 910, 925], "q = (1, 0, 1/2)": [97, 97, 133, 133, 160, 160, 184, 184, 206, 206, 217, 217, 224, 224, 234, 234, 243, 243, 278, 278, 292, 292, 311, 311, 326, 326, 353, 353, 368, 368, 388, 388, 434, 434, 439, 439, 445, 445, 474, 474, 481, 481, 524, 524, 553, 553, 629, 629, 642, 642, 686, 686, 706, 706, 734, 734, 745, 745, 763, 763, 775, 775, 793, 793, 831, 831, 861, 861, 878, 878, 912, 912], "q = (0, 0, 1/2)": [118, 118, 159, 159, 169, 169, 193, 193, 213, 213, 221, 221, 227, 227, 231, 231, 268, 268, 278, 278, 300, 300, 304, 304, 312, 312, 337, 337, 354, 354, 378, 378, 389, 389, 440, 440, 447, 447, 474, 474, 502, 502, 530, 530, 584, 584, 609, 609, 649, 649, 689, 689, 708, 708, 735, 735, 747, 747, 754, 754, 781, 781, 793, 793, 818, 818, 866, 866, 890, 890, 906, 906]}, "dispersion_cm-1": {"(ζ, 0, 0)": {"ζ = 0": [0, 0, 0, 109, 138, 143, 155, 169, 172, 187, 196, 202, 217, 241, 247, 252, 275, 276, 282, 287, 290, 300, 309, 314, 325, 330, 343, 349, 364, 366, 376, 379, 401, 411, 441, 457, 457, 458, 468, 471, 482, 485, 552, 571, 578, 602, 628, 649, 661, 671, 677, 682, 692, 705, 707, 723, 731, 741, 744, 764, 767, 774, 775, 810, 812, 816, 817, 874, 876, 904, 917, 924], "ζ = 1/2*": [51, 59, 83, 119, 129, 145, 154, 155, 172, 184, 185, 210, 232, 233, 252, 257, 262, 264, 275, 280, 295, 301, 303, 320, 324, 339, 341, 349, 367, 376, 377, 385, 392, 412, 426, 428, 445, 462, 466, 473, 493, 501, 556, 573, 587, 601, 637, 648, 650, 662, 675, 690, 693, 699, 703, 721, 732, 742, 747, 758, 767, 773, 776, 793, 803, 826, 836, 873, 880, 891, 904, 947], "ζ = 1": [27, 83, 98, 101, 135, 140, 152, 175, 185, 202, 211, 213, 223, 232, 233, 248, 253, 264, 268, 271, 290, 294, 300, 313, 324, 345, 352, 363, 364, 371, 390, 393, 408, 409, 411, 423, 435, 445, 455, 467, 499, 512, 561, 583, 595, 596, 632, 644, 647, 669, 670, 694, 695, 695, 698, 722, 735, 745, 751, 752, 759, 772, 777, 790, 792, 835, 844, 872, 883, 885, 900, 956]}, "(0, ζ, 0)": {"ζ = 0": [0, 0, 0, 38, 138, 143, 155, 169, 172, 187, 196, 202, 217, 240, 247, 252, 275, 275, 279, 282, 287, 301, 309, 319, 325, 331, 345, 346, 361, 364, 366, 377, 401, 413, 441, 455, 457, 460, 466, 471, 482, 485, 571, 571, 578, 586, 605, 649, 661, 664, 677, 688, 702, 705, 707, 731, 741, 742, 744, 746, 764, 772, 775, 775, 812, 816, 818, 825, 876, 917, 924, 995], "ζ = 1/2*": [38, 55, 110, 117, 133, 151, 153, 161, 168, 188, 191, 204, 205, 215, 236, 257, 258, 274, 290, 290, 295, 301, 305, 312, 322, 323, 335, 340, 358, 369, 384, 394, 398, 417, 428, 444, 448, 460, 462, 462, 500, 503, 550, 585, 591, 600, 609, 649, 653, 658, 666, 691, 693, 706, 722, 725, 734, 745, 749, 759, 762, 766, 776, 778, 795, 816, 824, 844, 879, 912, 925, 978], "ζ = 1": [27, 83, 98, 101, 135, 140, 152, 175, 185, 202, 211, 213, 223, 232, 233, 248, 253, 264, 268, 271, 290, 294, 300, 313, 324, 345, 352, 363, 364, 371, 390, 393, 408, 409, 411, 423, 435, 445, 455, 467, 499, 512, 561, 583, 595, 596, 632, 644, 647, 669, 670, 694, 695, 695, 698, 722, 735, 745, 751, 752, 759, 772, 777, 790, 792, 835, 844, 872, 883, 885, 900, 956]}, "(0, 0, ζ)": {"ζ = 0": [0, 0, 0, 138, 143, 155, 168, 171, 172, 187, 196, 202, 217, 242, 247, 252, 275, 279, 282, 287, 288, 290, 309, 314, 325, 328, 343, 345, 364, 366, 371, 376, 401, 411, 441, 457, 458, 466, 471, 471, 482, 485, 552, 571, 578, 601, 602, 649, 661, 673, 677, 682, 705, 707, 723, 727, 731, 741, 744, 748, 764, 767, 775, 810, 812, 816, 818, 874, 876, 902, 924, 942], "ζ = 1/4*": [59, 85, 104, 142, 153, 164, 179, 195, 205, 207, 214, 217, 233, 235, 237, 246, 252, 257, 272, 278, 282, 285, 294, 313, 317, 328, 338, 354, 369, 372, 393, 397, 402, 407, 411, 421, 453, 458, 468, 482, 483, 505, 540, 555, 578, 585, 603, 637, 657, 665, 667, 695, 702, 705, 715, 736, 739, 749, 750, 760, 775, 782, 782, 800, 814, 820, 826, 874, 883, 889, 917, 931], "ζ = 1/2": [118, 118, 159, 159, 169, 169, 193, 193, 213, 213, 221, 221, 227, 227, 231, 231, 268, 268, 278, 278, 300, 300, 304, 304, 312, 312, 337, 337, 354, 354, 378, 378, 389, 389, 440, 440, 447, 447, 474, 474, 502, 502, 530, 530, 584, 584, 609, 609, 649, 649, 689, 689, 708, 708, 735, 735, 747, 747, 754, 754, 781, 781, 793, 793, 818, 818, 866, 866, 890, 890, 906, 906]}}, "density_of_states": {"bin_width_cm-1": 50, "percent_of_modes": [1, 2, 4, 7, 8, 9, 8, 6, 6, 6, 2, 4, 3, 6, 8, 8, 5, 3, 2, 0], "percent_imaginary": "<0.1"}, "mean_frequency_cm-1": null, "zero_point_energy_meV_per_atom": null, "vibrational_entropy_J_per_K_mol_atoms": null, "isochoric_heat_capacity_J_per_K_mol_atoms": null}, "structure": {"cell": {"a": 12.331, "b": 8.648, "c": 5.273, "beta": 105.94}, "sites": [["Mg", "4e", 0, 0.2132, 0.25], ["Al", "8f", 0.1203, 0.4377, 0.7106], ["Al", "8f", 0.1509, 0.0832, 0.8284], ["O", "4e", 0, 0.4599, 0.25], ["O", "8f", 0.1067, 0.2442, 0.6259], ["O", "8f", 0.1078, 0.0786, 0.12], ["O", "8f", 0.1988, 0.4428, 0.0522]], "relaxed_in": "r²SCAN", "starting_structure": "a guess, made by putting other elements into another crystal's structure, and relaxing or resizing it with learned potentials"}, "ground_state": {"method": "r²SCAN", "program": "our DFT code", "energy_above_hull_meV_per_atom": 54, "magnetic_order": "none"}, "notes_on_the_results": {"notes": ["The force constants are from frozen waves at 6 distinct wavevectors, on a superlattice that is at least 10 Å across. One more wave was calculated, where the interpolation was imaginary.", "There are imaginary modes at 1 of the 7 wavevectors that were calculated. The lowest calculated mode is 29i cm⁻¹ at q = (2/5, 0, −1/5). It has 65% of its kinetic energy on O and 32% on Al. O moves furthest. So the crystal would distort at 0 K, unless zero-point motion prevents it. Heat can make such a structure stable, which harmonic phonons can't show.", "The sums over the modes don't count as values, since they need every mode to be real. With every imaginary mode taken as a real one of the same size, the sums over the zone give a mean frequency of 480 cm⁻¹, a zero-point energy of 89.3 meV per atom, and at 298 K an entropy of 13.6 and a heat capacity of 16.2 J/(K·mol of atoms).", "The dispersion's lines are in the reciprocal axes of the conventional cell, and run from Γ up to the wave that doubles the primitive cell. A point with * is interpolated, which is least sure for the lowest branches, and can make a real mode imaginary. At ζ = 0 the longitudinal modes have their shift for that direction. Here the interpolation may well make the lowest modes too soft."]}, "run_times": {"this_property": ["Our DFT code, r²SCAN single point, 187 runs: from 6 s (24 atoms, 64 k-points) to 54 s (120 atoms, 9 k-points) on 16 vCPUs (AMD EPYC), summing to 60 min.", "Our DFT code, r²SCAN single point (24 atoms, 45 k-points): 14 s on 4 vCPUs (AMD EPYC).", "Our DFT code, r²SCAN DFPT permittivity and Born charges with their ground state (24 atoms, 36 k-points, further k-points of its own for the field's response): 13 s on 16 vCPUs (AMD EPYC).", "phonopy, phonon spectrum and thermal properties from given force constants (24 atoms): 8 s on 4 vCPUs (AMD EPYC).", "phonopy, phonon density of states from given force constants (24 atoms): 3 s on 4 vCPUs (AMD EPYC).", "phonopy, phonon dispersion from given force constants (24 atoms): 2 s on 4 vCPUs (AMD EPYC).", "Together these used 16 vCPU-hours."]}}